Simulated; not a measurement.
{"series": "Adsorption of SiH(NMe2)3 on the Cl-ended (100) faces of Si and Ge", "what_changes": "the share of Ge", "about": "These values are gathered from the members' own records, and the series may have further members that aren't given here. A pair of members is compared in the methods that have both. The methods disagree on it if two put it in opposite orders, each by more than any stated margin, and it's otherwise too close to tell if one is within that margin. Signs are counted likewise. A percentage is null where the mean size is within the margin. Agreement between methods doesn't show that they're right.", "quantities": [{"quantity": "adsorption energy, in eV", "methods_and_checks": ["Plane-wave PAW DFT, with one adsorbate in a periodic slab's cell. A learned potential proposed the poses, r²SCAN+rVV10 relaxed the best, and the other functionals took its lowest structure, which they relaxed again on metals and left as it was elsewhere, so another form may be lower in them. Each value is for the lowest structure found in which the adsorbate stays whole, counted from the clean slab and the free adsorbate, and is negative for binding. A member that reacted in every start, or in effect in its lowest structure, is missing. Reactions weren't searched for and no barrier was calculated, so a member with no remark on a lower product may be only metastable too. Members can also differ in their cell, as each one's coverage shows, and unlike surfaces in their slab's thickness and in how fully they're ended."], "members": [{"member": "Si(100)-(2×1), with one Cl on each dimer atom", "note": "0.8 per nm²; no bond to the surface; its class is unchecked against measurements; its own record has a doubt", "r²SCAN+rVV10": -0.51, "rev-vdW-DF2": -0.47, "RPBE-D3": -0.47, "HSE06-D3": -0.55}, {"member": "Si₀.₅Ge₀.₅(100)-(2×1), with one Cl on each dimer atom", "note": "0.8 per nm²; no bond to the surface; its class is unchecked against measurements; its own record has a doubt", "r²SCAN+rVV10": -0.51, "rev-vdW-DF2": -0.47, "RPBE-D3": -0.47, "HSE06-D3": -0.54}, {"member": "Ge(100)-(2×1), with one Cl on each dimer atom", "note": "0.8 per nm²; no bond to the surface; its class is unchecked against measurements; its own record has a doubt", "r²SCAN+rVV10": -0.51, "rev-vdW-DF2": -0.49, "RPBE-D3": -0.49, "HSE06-D3": -0.52}], "agreement": {"margin": 0.05, "all methods": {"on_each_member's_sign": {"agree": 3, "disagree": 0}, "on_each_pair's_order": {"agree": 0, "disagree": 0, "too_close_to_tell": 3}}, "rev-vdW-DF2 against r²SCAN+rVV10": {"on_each_member's_sign": {"agree": 3, "disagree": 0}, "on_each_pair's_order": {"agree": 0, "disagree": 0, "too_close_to_tell": 3}, "mean_difference": 0.0333, "mean_absolute_difference_as_percent_of_the_mean_size": 6.5, "mean_absolute_difference_in_changes_between_members_as_percent_of_their_mean_size": null}, "RPBE-D3 against r²SCAN+rVV10": {"on_each_member's_sign": {"agree": 3, "disagree": 0}, "on_each_pair's_order": {"agree": 0, "disagree": 0, "too_close_to_tell": 3}, "mean_difference": 0.0333, "mean_absolute_difference_as_percent_of_the_mean_size": 6.5, "mean_absolute_difference_in_changes_between_members_as_percent_of_their_mean_size": null}, "HSE06-D3 against r²SCAN+rVV10": {"on_each_member's_sign": {"agree": 3, "disagree": 0}, "on_each_pair's_order": {"agree": 0, "disagree": 0, "too_close_to_tell": 3}, "mean_difference": -0.0267, "mean_absolute_difference_as_percent_of_the_mean_size": 5.2, "mean_absolute_difference_in_changes_between_members_as_percent_of_their_mean_size": null}}}]}